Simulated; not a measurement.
{"formula": "NbS2F2", "space_group": "P-1", "property": "band gap", "method": {"name": "HSE06, without phonons or spin–orbit coupling, but for the values that name the coupling", "program": "our DFT code", "known_error": "We have no test on such crystals, and in our tests on other compounds of early transition metals HSE06 was usually wider than the measured gap, mostly an edge of absorption, by 0.4 to 1.0 eV."}, "notes": ["HSE06's band edges were sought on its k-mesh, at points where the ground state's bands lie at or near their edges, and where its own levels pointed to a narrower gap. So a place that symmetry doesn't fix is usually taken from those bands, and is only rough.", "Coordinates of k are in the reciprocal axes of the conventional cell."], "values": {"band_gap_eV": 2.63, "gap_type": "indirect", "valence_top_at": "near k = (0.25, 0.16, −0.5)", "conduction_bottom_at": "near k = (−0.04, 0.01, 0.24)", "least_direct_gap_eV": 2.71, "least_direct_gap_at": "near k = (0.12, 0.1, −0.39)", "band_gap_with_spin_orbit_eV": 2.63}, "structure": {"cell": {"a": 5.3, "b": 5.846, "c": 6.778, "alpha": 97.71, "beta": 109.86, "gamma": 116.85}, "sites": [["Nb", "2i", 0.1379, 0.2746, 0.5001], ["S", "2i", 0.2032, 0.9199, 0.3135], ["S", "2i", 0.2333, 0.1412, 0.8391], ["F", "2i", 0.2111, 0.6483, 0.6784], ["F", "2i", 0.3615, 0.4991, 0.3215]], "relaxed_in": "r²SCAN+rVV10", "starting_structure": "a guess, made by putting other elements into another crystal's structure, and relaxing or resizing it with learned potentials"}, "ground_state": {"method": "r²SCAN+rVV10", "program": "our DFT code", "energy_above_hull_meV_per_atom": 14, "band_gap_eV": 1.77, "magnetic_order": "none"}, "repeats": [{"of": "relaxation and ground state", "report": ["VASP relaxed NbS₂F₂ again in r²SCAN+rVV10, from our DFT code's structure but with its own starting spins, with VASP's own PAW files and energies of the elements. Our DFT code's values are in brackets.", "It has space group P-1, with a = 5.300 Å (5.300 Å), b = 5.847 Å (5.846 Å), c = 6.767 Å (6.778 Å), α = 97.78° (97.71°), β = 109.84° (109.86°), γ = 116.84° (116.85°), and no atom shifted by more than 0.004 Å within the cell.", "Formation energy: −2.075 eV per atom (−2.066).", "Volume: 16.53 Å³ per atom (16.56).", "Gap in HSE06: 2.64 eV (2.63).", "Gap in r²SCAN+rVV10: 1.77 eV (1.77).", "For the gap, VASP ran HSE06 on a coarse k-mesh. Its gap is corrected by the change in our DFT code's from that mesh to the ground state's, which is under 0.01 eV."], "run_times": {"this_calculation": ["The learned potential PET-OMat, finite-difference Hessian to precondition DFT's relaxation, 2 runs (10 atoms): 8 to 15 s each on 4 vCPUs.", "Our DFT code, HSE06 single point with band energies (10 atoms, 18 k-points, bands at 3 k-points): 13 s on 16 vCPUs (AMD EPYC)."]}}, {"of": "a study of the band edges with spin–orbit coupling", "report": ["VASP calculated the crystal again in r²SCAN with spin–orbit coupling, self-consistently and with no atom moved. VASP's levels were taken at the k-points of our DFT code's edges. The bands without the coupling are our DFT code's.", "Band gap with the coupling: 1.78 eV, indirect, from a point near k = (0.25, 0.17, −0.5) to a point near k = (−0.05, 0.03, 0.25). Here k is in the reciprocal axes of the conventional cell.", "Without the coupling, neither edge is a threefold level that lies clear of the other bands, so no split-off energy is given.", "The crystal has an inversion, which with time reversal keeps every level twofold, so no band's spins are split."]}], "notes_on_the_results": {"notes": ["Spin–orbit coupling doesn't change the gap in r²SCAN on this structure, and so is taken not to change HSE06's."]}, "run_times": {"this_property": ["Our DFT code, HSE06 single point with band energies (10 atoms, 60 k-points, bands at 10 k-points): 24 s on 16 vCPUs (AMD EPYC).", "Our DFT code, r²SCAN single point (10 atoms, 60 k-points): 8 s on 4 vCPUs (AMD EPYC).", "Our DFT code, r²SCAN single point (10 atoms, 280 k-points): 10 s on 16 vCPUs (AMD EPYC).", "Our DFT code, r²SCAN single point with band energies (10 atoms, 60 k-points, bands at 204 k-points): 10 s on 16 vCPUs (AMD EPYC).", "Our DFT code, r²SCAN single point with band energies, 2 runs (10 atoms, 60 k-points): 9 s (bands at 15 k-points) and 12 s (bands at 45 k-points) on 4 vCPUs (AMD EPYC).", "Our DFT code, r²SCAN+SOC single point with band energies (10 atoms, 60 k-points, with a search for the band edges over many further k-points): 12 s on 16 vCPUs (AMD EPYC).", "Together these used 17 vCPU-minutes.", "Of these, the runs added for a study of the band edges with spin–orbit coupling (methods run: r²SCAN, r²SCAN+SOC) used 10 vCPU-minutes.", "A calculation may also rest on runs that weren't added for it."]}}